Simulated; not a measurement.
{"title": "Diffusion of Ag through TaC, as an interstitial", "series": ["Ag in conducting carbides, between the sites", "Guests in TaC, between the sites"], "method": "Plane-wave PAW DFT in our DFT code, in a neutral periodic cell of the ideal crystal, of fixed size, at 0 K, with no zero-point energy or spin–orbit coupling. The learned potential PET-OMat-S 1.0 proposed starting structures, and gives none of the values. r²SCAN relaxed them with quicker settings: a 2×2×2 k-mesh, a smearing of 0.2 eV, coarser grids, larger cores for a host's late metals, and plane waves that fade out around 390 eV. r²SCAN's energies are single points at those structures, on a 5×5×5 mesh (interpolated from a coarser one) with that cutoff at 450 eV and a search for lower electronic and magnetic states, and are extrapolated from a smearing of 0.1 eV to none. PBEsol, RPBE and optB86b-vdW gave single points on the coarse mesh, with spin only where r²SCAN has moments and with those structures stretched to each one's own lattice, and take r²SCAN's correction for the mesh. HSE06 did likewise at r²SCAN's lattice, for r²SCAN's lowest form and highest saddle alone, though a hybrid on so coarse a mesh is unreliable in a conductor. Tantalum has 13 valence electrons.", "search": "The potential found 11 forms and tried 55 paths between them. r²SCAN then made 15 relaxations, screened the saddles that could matter by single points, and made 6 climbing-image elastic bands, from bent starts. No saddle's vibrations were calculated. The search lets the guest push out a host atom that stays near, but adds no other defect to the ideal crystal. This is diffusion through the perfect lattice, while in a real film grain boundaries are often much faster.", "definitions": "The migration barrier is the highest saddle of the lowest path found on which the guest can travel without end, over the defect's lowest form. The highest saddle over the guest's own element is the solution energy plus the barrier. The guest comes from face-centred cubic Ag. The host's formation energy takes its carbon from diamond. A relaxation volume is by how much the defect would swell a free crystal, and directions are on the conventional cell's three axes.", "known_errors": "Interstitials' barriers in compounds haven't been checked against measurements. In tests, a final mesh 1.6 times as dense moved 9 barriers by 0.01 eV on average (0.4% of their size, and 0.03 eV at most), and 21 vacancies' formation energies by 0.03 eV on average (1.4% of their size, and 0.13 eV at most). Cells of twice the size moved 14 barriers by 0.09 eV on average (3.0% of their size, and 0.39 eV at most), and 12 vacancies' formation energies by 0.07 eV on average (2.3% of their size, and 0.29 eV at most). VASP in our DFT code's place moved 7 barriers by 0.01 eV on average (0.3% of their size, and 0.02 eV at most), and 4 vacancies' formation energies by 0.01 eV on average (0.3% of their size, and 0.02 eV at most). The search can miss a lower path or form. Of 53 routes that a test searched again, twice as hard and with other potentials, 4 ended with a saddle or a resting form over 0.1 eV lower, and 2 with one that much higher, by up to 23% of the barrier. ", "host": {"name": "TaC", "structure": "rock salt", "space_group": "Fm-3m (225)", "r²SCAN lattice constants, Å": [4.462, 4.462, 4.462], "r²SCAN bulk modulus, GPa": 336, "supercell": "128 sites, at least 12.62 Å from their images", "formation energy, eV per atom": {"r²SCAN": -0.74, "PBEsol": -0.68, "RPBE": -0.65, "optB86b-vdW": -0.7}, "r²SCAN mean Bader charges, e": {"Ta": 2.01, "C": -2.01}, "r²SCAN chemical potentials, in eV from the pure elements'": {"Ta-rich (where C vacancies cost nothing)": {"Ta": -0.85, "C": -0.63}, "C-rich": {"Ta": -1.48, "C": 0.0}}}, "values": {"migration barrier, eV": {"r²SCAN": 2.62, "PBEsol": 2.96, "RPBE": 2.74, "optB86b-vdW": 2.83, "HSE06": 2.86}, "solution energy, eV": {"r²SCAN": 10.76, "PBEsol": 10.42, "RPBE": 10.39, "optB86b-vdW": 10.41}, "highest saddle over the guest's own element, eV": {"r²SCAN": 13.39, "PBEsol": 13.39, "RPBE": 13.14, "optB86b-vdW": 13.24}, "directions": "That barrier is for travel in all three dimensions.", "with the guest never resting on a host atom's site": {"lowest such form over the lowest of all, eV": {"r²SCAN": 0.72, "PBEsol": 1.04, "RPBE": 0.96, "optB86b-vdW": 0.99}, "migration barrier from that form, eV": {"r²SCAN": 1.9, "PBEsol": 1.92, "RPBE": 1.79, "optB86b-vdW": 1.84}}, "agreement": "r²SCAN, PBEsol, RPBE and optB86b-vdW put the migration barrier from 2.62 to 2.96 eV, a spread of 13% of r²SCAN's value."}, "rates": {"about": "Each is log₁₀ of a rate in s⁻¹, as ν exp(−E/kT) with that functional's energy. ν is 4 THz, the frequency in a sine-shaped well of the limiting hop's r²SCAN height, length and mass. That leaves out the entropy and the number of equivalent hops, which can add two or more decades, and an error of 0.1 eV is 0.75 decades at 400 °C.", "one interstitial's passages over the highest saddle": {"100 °C": {"r²SCAN": -22.8, "PBEsol": -27.4, "RPBE": -24.5, "optB86b-vdW": -25.6}, "400 °C": {"r²SCAN": -7.0, "PBEsol": -9.6, "RPBE": -7.9, "optB86b-vdW": -8.6}, "800 °C": {"r²SCAN": 0.3, "PBEsol": -1.3, "RPBE": -0.3, "optB86b-vdW": -0.7}}}, "the lowest form, in r²SCAN": {"form": "The guest is on a site of C, 0.03 Å from its centre. An atom of C (2.1 Å from the guest) lies off the sites, 1.4 Å from an atom of C.", "guest's nearest atoms' distances, Å": {"C": [2.08], "Ta": [2.5, 2.5, 2.51, 2.51, 2.56, 2.56]}, "guest's Bader charge, e": -0.68, "guest's Bader volume, Å³": 15.4, "guest's moment, μB": 0.0, "relaxation volume, Å³": 24.1, "atoms around the guest (x y z from it, Å)": "C 1.42 0.55 1.42; Ta -2.49 -0.04 -0.04; Ta -0.04 -0.04 -2.49; Ta -0.01 -2.51 -0.01; Ta 0.02 2.51 0.02; Ta -0.18 -0.11 2.55; Ta 2.55 -0.11 -0.18; C -2.24 2.21 0.00; C 0.00 2.21 -2.24; C -2.24 -0.03 -2.24; C 0.00 -2.26 2.24; C 2.24 -2.26 0.00; C -2.24 -2.27 -0.01; C -0.01 -2.27 -2.24; C -2.28 -0.04 2.25; C 2.25 -0.04 -2.28; C 2.28 2.29 -0.07; C -0.07 2.29 2.28; C 2.30 -0.11 2.30"}, "the highest saddle, in r²SCAN": {"on a hop in which": "the guest moves 2.23 Å", "guest's nearest atoms' distances, Å": {"C": [1.96, 1.96], "Ta": [2.28, 2.29]}, "guest's Bader charge, e": -0.03, "guest's Bader volume, Å³": 12.3, "guest's moment, μB": 0.0, "relaxation volume, Å³": 26.9, "atoms around the guest (x y z from it, Å)": "C -1.39 -0.01 -1.39; C 1.39 0.01 1.39; Ta 1.62 0.00 -1.62; Ta -1.62 0.00 1.62; C 1.16 2.18 -1.17; C 1.16 -2.18 -1.16; C -1.17 2.18 1.16; C -1.17 -2.18 1.16; Ta -1.16 -2.24 -1.16; Ta 1.16 2.24 1.16; Ta -1.16 2.25 -1.16; Ta 1.16 -2.25 1.16"}, "path": {"about": "Energies here are r²SCAN's with the quicker settings, over form A, which is the lowest with the final ones. These hops can be repeated without end, and each round advances the guest by 2.23 Å along [0 0 1] on average.", "forms": {"A": {"energy, eV": 0.0, "form": "The guest is on a site of C, 0.03 Å from its centre. An atom of C (2.1 Å from the guest) lies off the sites, 1.4 Å from an atom of C."}, "B": {"energy, eV": 0.78, "form": "The guest lies off the sites, 1.93 Å from the nearest."}}, "hops": [{"from": "B", "to": "B", "in which": "the guest moves 2.23 Å", "top, eV": 2.56}]}, "run_times": ["r²SCAN relaxation of the perfect supercell, in our DFT code (128 atoms): 65 s on 16 vCPUs (AMD EPYC).", "r²SCAN single points at the full cutoff, on the fine mesh with a search for lower electronic states, and on the coarse mesh, in our DFT code, 3 runs (128 to 129 atoms): 529 to 1,042 s each on 16 vCPUs (AMD EPYC, Intel Xeon).", "single points in PBEsol, RPBE, optB86b-vdW, in our DFT code, 2 runs (128 to 129 atoms): 109 to 673 s each on 8 vCPUs (AMD EPYC).", "relaxations of a reference crystal or molecule in each functional, in our DFT code, 8 runs (1 to 8 atoms): 5 to 21 s each on 8 vCPUs (AMD EPYC, Intel Xeon).", "a search for forms and paths with the learned potential PET-OMat-S 1.0, which only proposes structures (129 atoms): 1,134 s on 8 vCPUs (AMD EPYC).", "a stretch of the search for the lowest path, which is many r²SCAN relaxations and elastic bands, in our DFT code, 2 runs (129 atoms): 1,364 to 2,894 s each on 16 vCPUs (AMD EPYC).", "r²SCAN single points at the full cutoff, on the fine mesh with a search for lower electronic states, and on the coarse mesh, in our DFT code (129 atoms): 481 s on 32 vCPUs (AMD EPYC).", "single points in HSE06, in our DFT code (129 atoms): 45 s on one H200."]}